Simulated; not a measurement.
{"formula": "Ra2SbI", "space_group": "R-3m", "property": "band gap", "method": {"name": "HSE06, without phonons or spin–orbit coupling, but for the values that name the coupling", "program": "dft", "known_error": "In our tests on 150 semiconductors to which it gave 1 to 4 eV, HSE06 missed the measured gap by 0.3 eV on average, and was up to about 1 eV too narrow in ionic ones."}, "notes": ["The change that spin–orbit coupling makes to the gap is from HSE06 made self-consistent with it.", "In our tests on 16 gaps under 4 eV, HSE06 with the coupling was 0.2 eV narrower than measured on average, and it can be 1 eV narrower in an ionic crystal.", "Coordinates of k are in the reciprocal axes of the conventional cell.", "The remaining notes are on the crystal's structure and ground state.", "Nearly all the compounds of Ra from which the hull is built are copies of like elements' compounds, so a missing competing phase is likelier than usual."], "structure": {"cell": {"a": 5.201, "c": 25.227}, "sites": [["Ra", "6c", 0, 0, 0.2604], ["Sb", "3a", 0, 0, 0], ["I", "3b", 0, 0, 0.5]], "relaxed_in": "r²SCAN+rVV10", "starting_structure": "a guess, made by putting other elements into another crystal's structure, with its cell estimated from like compounds, by learned potentials and a fit to DFT's volumes"}, "values": {"band_gap_eV": 1.68, "gap_type": "direct", "valence_top_at": "zone-boundary point k = (0, 0.5, 1)", "conduction_bottom_at": "zone-boundary point k = (0, 0.5, 1)", "least_direct_gap_eV": 1.68, "band_gap_with_spin_orbit_eV": 1.49, "gap_type_with_spin_orbit": "indirect", "least_direct_gap_with_spin_orbit_eV": 1.54}, "ground_state": {"method": "r²SCAN+rVV10", "program": "dft", "energy_above_hull_meV_per_atom": 0, "band_gap_eV": 1.31, "band_gap_with_spin_orbit_eV": 1.17, "magnetic_order": "none"}, "run_times": {"this_property": ["HSE06 single point with band energies, 2 runs (4 atoms): 7 s (25 k-points, bands at 1 k-point) and 51 s (108 k-points, bands at 2 k-points) on 16 vCPUs.", "HSE06+SOC single point with band energies (4 atoms, 25 k-points, bands at 1 k-point): 4.3 min on 32 vCPUs (Intel Xeon).", "Together these used 2.6 vCPU-hours."]}}